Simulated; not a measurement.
{"reaction": "Al(OH)2F + H2O → Al(OH)3 + HF", "what": "Protolysis in the gas: the OH of H2O takes the place of F on Al, and that leaves with its H.", "about": "One reaction of two uncharged molecules in the gas. The first is a precursor for atomic layer or chemical vapour deposition, a fragment of one or the product of its earlier exchanges, and the other a co-reactant, etchant, by-product or radical that it may meet. Such reactions run where doses overlap, and are only analogues of those on a surface. The reaction was listed by rule, so the same pair may react faster in another way, and its molecules may never have been made. Each is taken as a monomer, though some, such as BH3 and many of Al's, dimerise. Formulas show which atoms are joined, and no multiple bonds.", "method": {"program": "PySCF 2.15.1, in Gaussian basis sets with density fitting. Elements beyond Kr have scalar-relativistic core potentials, and lighter ones no relativity.", "search": "The learned potential OrbMol-v2 searched each molecule's shapes, conformers and spins. It sought the path from random guesses with the bonds half made, and by drawing the free molecules together, and followed each saddle down on both sides. Isomers of one complex are taken to interconvert freely.", "structures": "The lowest few forms of each molecule and the lowest path's saddles were relaxed in ωB97X-D3(BJ), in def2-TZVP with def2-SVP on C and H. So were that path's intermediates, and the reactants' complex and the deepest one where the potential binds them by over 34 kJ/mol, in one whole spin. That functional also gave the harmonic vibrations (by finite differences), the dipoles, the Mayer bond orders and the Hirshfeld charges, whose free atoms are spherical, spin-restricted Hartree–Fock ones.", "energies": "Single points on those structures in def2-TZVPD, with no counterpoise correction. ωB97M-V is the main method, and each molecule has the spin that is lowest in it. Open shells are unrestricted, and so is a singlet saddle, pair's complex or molecule with a partly filled d shell, where ωB97X-D3(BJ) finds that lower. Those states were tested for stability only in that functional, from which the others start. The d⁰ molecules of Cr, Ru and Os were tested too, unless a doubt says otherwise, but are taken as open shells only where all four functionals prefer that by 8 kJ/mol or more, since exact exchange favours it. Other singlet molecules are restricted and untested. r²SCAN has no exact exchange, and usually puts barriers too low. Spin–orbit coupling is left out, but for the levels of free O, OH and halogen atoms, which are from separate first-order PBE0 runs in our DFT code.", "CCSD(T)": "On restricted Hartree–Fock orbitals with a frozen core, in def2-TZVPP, plus MP2's change on going to def2-QZVPP. It isn't extrapolated to a complete basis. Transition metals' outer s and p shells, and the d shells of Ga to Br and In to I, are correlated in these valence bases with no counterpoise correction, which overbinds their saddles and complexes (by up to 26 kJ/mol, or 39%, in a few tests in MP2).", "thermal_terms": "Ideal gases at 1 bar, of rigid rotors with unscaled harmonic vibrations, each in one conformer. The entropy of modes under about 100 cm⁻¹ is damped by Grimme's formula. All the methods share these terms.", "rates": "Transition-state theory from the free reactants over each saddle, with Eckart's tunnelling. That is in series with their meeting, as hard spheres 5 Å across, and with the products' parting, by detailed balance with such a meeting (or for a single product, with its falling apart at kT/h). They're forward rates, in the limit of high pressure, with any complex in a steady state. An error of 10 kJ/mol changes one eightfold at 300 °C. The shared entropies' error can be tenfold too, and isn't in the spread."}, "known_errors": ["Against measurements on small molecules, ωB97M-V missed three of our five marks. Its reaction enthalpies are off by 7 kJ/mol on average (8%) in 27 cases with no transition metal, which passed, and by 20 (24%) in 14 with one, which missed. Its 16 rates of abstraction are off threefold on average, which passed. Its 12 other rates are off twentyfold, and their changes between like cases by 106%, which missed. The worst are its only two of transition metals: Ti(NMe2)4 with NH3 is ten million times too slow, for no known reason, and Fe(CO)4 with H2, which changes spin, 20,000 times too fast. Its 20 activation energies are off by 7 kJ/mol (42%), which missed. In that order CCSD(T), which lacks that Ti case, is off by 6%, 16%, elevenfold, eightfold and 21%. Four more cases have no calculated rate. Nearly all the rates are of silanes and germanes, and none is of Mo, W, Ru, Rh or Ir, nor of an exchange between centres, a silylation, an addition to an oxo or a transfer of O.", "In 47 random cases with a rate, most of them small, a separate search from other random starts gave one over ten times higher in 1 (2%), by 300,000 times, and over ten times lower in 2.", "DFT refines only the potential's lowest saddle for a stage, unless that fails. "], "molecules": {"Al(OH)2F": {"spin": "singlet", "reacting_bonds": ["Al–F 1.65 Å, order 1.10"], "charges_e": ["Al +0.76"], "dipole_D": 1.92, "symmetry_number": 1}, "H2O": {"spin": "singlet", "reacting_bonds": ["H–O 0.96 Å, order 1.00"], "dipole_D": 2.05, "symmetry_number": 2}, "Al(OH)3": {"spin": "singlet", "reacting_bonds": ["Al–O 1.69 Å, order 1.23"], "charges_e": ["Al +0.72"], "dipole_D": 0.0, "symmetry_number": 3}, "HF": {"spin": "singlet", "reacting_bonds": ["H–F 0.93 Å, order 0.97"], "dipole_D": 1.9, "symmetry_number": 1}}, "reaction_enthalpy_at_298_K_kJ_mol": {"ωB97M-V": 44.6, "PW6B95-D3(BJ)": 45.6, "PBE0-D3(BJ)": 44.1, "r²SCAN-D4": 46.5, "CCSD(T)": 45.3, "range": "2.4 kJ/mol, 5% of their mean size", "signs": "agree"}, "of_which_zero_point_kJ_mol": -2.0, "reaction_entropy_at_298_K_J_mol_K": -17.4, "ωB97M-V_reaction_free_energy_at_1_bar_kJ_mol": {"100 °C": 51.0, "200 °C": 52.5, "300 °C": 53.9, "400 °C": 55.1}, "paths": [{"whole_spin": "singlet", "tries": 76, "path": "The lowest found. A lower one may exist.", "stages": [{"no_barrier": "On the potential the free products can fall together into the reactants' complex with no barrier. ωB97X-D3(BJ) single points at 23 places on that approach, from +0 to -160 kJ/mol over those molecules in their lowest spins, show none over 4 kJ/mol, though one between two of them wouldn't show, and that functional and basis tend to bind more than ωB97M-V does."}], "lowest_complexes_found": [{"what": "the reactants' complex", "enthalpy_over_the_free_reactants_at_298_K_kJ_mol": {"ωB97M-V": -99.8, "PW6B95-D3(BJ)": -98.1, "PBE0-D3(BJ)": -98.6, "r²SCAN-D4": -102.8, "range": "4.7 kJ/mol, 5% of their mean size", "signs": "agree"}, "entropy_at_298_K_J_mol_K": -135.1, "parting": ["Al–F 1.67 Å, order 1.06", "H–O 0.97 Å, order 0.94"], "forming": ["Al–O 1.96 Å, order 0.54", "H–F 3.55 Å, order 0.00"], "charge_on_the_first_reactants_atoms_e": -0.29}]}], "rates": {"no_saddle": "The methods enter only by the reaction's free energy, so their agreement says nothing of the rate's error.", "°C": [100, 200, 300, 400], "log10_rate_constant_cm3_per_molecule_and_s": {"ωB97M-V": [-16.4, -15.0, -14.1, -13.4], "PW6B95-D3(BJ)": [-16.5, -15.1, -14.2, -13.5], "PBE0-D3(BJ)": [-16.3, -15.0, -14.0, -13.4], "r²SCAN-D4": [-16.7, -15.2, -14.2, -13.5], "CCSD(T)": [-16.5, -15.1, -14.1, -13.5], "range": [0.4, 0.2, 0.2, 0.1]}, "ωB97M-V_log10_chance_per_collision": [-7.2, -5.8, -4.9, -4.3], "ωB97M-V_limited_at_300_°C_by": "the products' parting, so this is only a ceiling, and the need to line up can make the real rate far lower"}, "run_times": ["search over shapes, conformers and spins, with the learned potential OrbMol-v2, 4 runs (2 to 7 atoms): 12 to 30 s each on 4 vCPUs (AMD EPYC, Intel Xeon).", "ωB97X-D3(BJ) relaxations and vibrations, and single points in four functionals, in PySCF, 4 runs (2 to 7 atoms): 10 to 174 s each on 4 vCPUs (AMD EPYC).", "search for a reaction's path, with the learned potential OrbMol-v2 (9 atoms): 164 s on 16 vCPUs (Intel Xeon).", "ωB97X-D3(BJ) single points along a path, in PySCF (9 atoms): 107 s on 8 vCPUs (AMD EPYC).", "ωB97X-D3(BJ) relaxation of a complex, its vibrations, and single points in four functionals, in PySCF (9 atoms): 155 s on 8 vCPUs (AMD EPYC).", "CCSD(T) in a triple-zeta basis, and MP2 in that and a quadruple-zeta one, in PySCF, 4 runs (2 to 7 atoms): 4 to 136 s each on 4 vCPUs (AMD EPYC)."]}